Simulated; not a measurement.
{"formula": "Cm2AsSe", "space_group": "R-3m", "property": "plasma frequency and Fermi velocity", "method": {"name": "r²SCAN+rVV10", "program": "The DFT code and BoltzTraP2 26.3.1", "known_error": "In our tests on 28 metals, its plasma frequencies missed the measured ones by 13% in the median and were mostly too high, most of all in the magnets Fe and FeSn, at 1.7 and 2.6 times the measured."}, "notes": ["BoltzTraP2 interpolated the bands from 2124 irreducible k-points. The sums over the Fermi surface are at 300 K, without spin–orbit coupling, averaged over magnetic domains. The plasma frequency is Drude's, unscreened. All electrons are taken to have one mean free path λ, which isn't calculated. Correlations that make electrons heavier are left out.", "In reality an actinide's 5f bands are much changed by spin–orbit coupling and by correlation, which are left out, so these figures are only a rough guide wherever those bands reach the Fermi level.", "These are the figures of the magnetic order that is given, and can change much with that order.", "The remaining notes are on the crystal's structure and ground state.", "Nearly all the compounds of Cm from which the hull is built are copies of like elements' compounds, so a missing competing phase is likelier than usual."], "caution": "The crystal's structure or ground state is in some doubt; see the notes after the results.", "values": {"plasma_frequency_eV": 3.84, "rms_fermi_velocity_1e5_m_per_s": 5.98, "resistivity_times_mean_free_path_1e-16_ohm_m2": 20.9, "lowest_plasma_frequency_eV": 3.7, "highest_plasma_frequency_eV": 4.09, "resistivity_times_mean_free_path_along_best_axis_1e-16_ohm_m2": 18.6, "resistivity_times_mean_free_path_along_worst_axis_1e-16_ohm_m2": 22.2}, "structure": {"cell": {"a": 4.161, "c": 20.32}, "sites": [["Cm", "6c", 0, 0, 0.2531], ["As", "3a", 0, 0, 0], ["Se", "3b", 0, 0, 0.5]], "relaxed_in": "r²SCAN+rVV10", "starting_structure": "a guess, made by putting other elements into another crystal's structure, with its cell estimated from like compounds, by learned potentials and a fit to DFT's volumes"}, "ground_state": {"method": "r²SCAN+rVV10", "program": "dft", "energy_above_hull_meV_per_atom": 0, "magnetic_order": "antiferromagnetic"}, "notes_on_the_results": {"notes": ["The plasma frequency is 3.70 eV in the ab plane and 4.09 along c, with a root mean square of 3.84. On their own k-mesh, these sums have 0.40 states per eV and atom at the Fermi level.", "The resistivity times λ is 22.2 × 10⁻¹⁶ Ω m² in the ab plane and 18.6 along c, with a harmonic mean of 20.9.", "The remaining notes are on the crystal's structure and ground state.", "In its magnetic order, a distortion strains the crystal by up to 0.5%, which is averaged out in the structure that is given.", "r²SCAN+rVV10 can choose the wrong magnetic order in a metal."]}, "run_times": {"this_property": ["r²SCAN+rVV10 single point with band energies, 11 runs (8 atoms, 420 k-points, spin-polarised): from 31 s to 4.1 min (both of those: bands at 320 k-points) on 16 vCPUs, summing to 19 min.", "BoltzTraP2, band interpolation and Boltzmann transport, 4 runs (8 atoms, 8 bands): from 5 s (113 irreducible k-points) to 22 s (2,124 irreducible k-points) on 4 vCPUs (AMD EPYC), summing to 42 s.", "Together these used 5.1 vCPU-hours."]}}